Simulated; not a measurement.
{"formula": "FePd3Au2", "space_group": "Cmmm", "property": "orbital make-up of the electronic states", "method": {"name": "r²SCAN, with Löwdin's projections of the states", "program": "our DFT code", "known_error": "In our tests on 61 crystals, our DFT code and VASP agreed within 0.05 eV on a centre and 1 point on a share nine times in ten, but another choice of orbitals often changes a share by 10 to 60% of itself, and typically moves a centre by 0.1 eV, or by 0.3 for an early metal's d and 0.7 for a metal's p."}, "notes": ["Our DFT code projects the states on free atoms' orbitals, made orthogonal by Löwdin's method, and our own script averages over energy, so counts and shares are approximate.", "A shell's centre is the mean energy of the middle 80% of its filled states, over all its element's atoms, and its marks are the means around their 10% and 90% points. Its count includes its share of the bonds, so a formally empty shell has one too.", "Energies are from the Fermi level, and states are counted down to −12 eV. A shell may have gaps between its marks, so its centre is a mean and needn't be a level. Weight in a distant band can pull a mark far out, and the centre too.", "Densities of states are of both spins, and are converged to about 5%, except beside narrow peaks and in dips. Those at the Fermi level are averaged over about 0.1 eV, so beside a steep edge they take in its tail.", "The rest of the states lies in shells that aren't named, such as most elements' outer s, or in no orbital, as between the atoms. Most metals' empty p shells aren't projected on, so their neighbours' counts and shares take in part of that weight.", "These states are calculated without spin–orbit coupling, which would split Au 5d.", "The remaining notes are on the crystal's structure and ground state.", "r²SCAN can give a metal moments that are too large, or that the real one lacks, and can choose the wrong order."], "values": {"filled_shells": {"Fe 3d": {"electrons_per_atom": 6.3, "centre_eV": -4.04, "lower_mark_eV": -5.7, "upper_mark_eV": -1.4}, "Pd 4d": {"electrons_per_atom": 9.4, "centre_eV": -2.75, "lower_mark_eV": -5.3, "upper_mark_eV": -1.1}, "Au 5d": {"electrons_per_atom": 9.7, "centre_eV": -4.18, "lower_mark_eV": -5.9, "upper_mark_eV": -1.7}}, "states_at_the_fermi_level_per_eV_per_atom": 0.4, "mean_states_per_eV_per_atom_in_ranges_from_the_fermi_level": {"−1.5 to 0 eV": 0.98, "−0.3 to 0 eV": 0.42, "0 to 0.3 eV": 0.47, "0 to 1.5 eV": 0.63}, "shares_at_the_fermi_level_percent": {"Pd 4d": 30, "Fe 3d": 29, "Au 5d": 10, "the rest": 31}, "states_at_the_fermi_level_per_eV_per_atom_of_its_element": {"Fe 3d": 0.7, "Pd 4d": 0.24, "Au 5d": 0.12}}, "structure": {"cell": {"a": 4.104, "b": 12.333, "c": 7.342}, "sites": [["Fe", "4i", 0, 0.16, 0], ["Pd", "4k", 0, 0, 0.2423], ["Pd", "8n", 0, 0.3272, 0.2245], ["Au", "2b", 0.5, 0, 0], ["Au", "2c", 0.5, 0, 0.5], ["Au", "4j", 0, 0.1682, 0.5]], "relaxed_in": "r²SCAN", "starting_structure": "a guess, made by putting other elements into another crystal's structure, and relaxing or resizing it with learned potentials"}, "ground_state": {"method": "r²SCAN", "program": "our DFT code", "energy_above_hull_meV_per_atom": 0, "magnetic_order": "ferromagnetic"}, "notes_on_the_results": {"notes": ["Within 1.5 eV of the Fermi level the density of states, per eV and atom and averaged over about 0.1 eV, is highest (1.87) at the lower end of that range. Within 1.5 eV of the Fermi level it is lowest (0.40) at the Fermi level."]}, "run_times": {"this_property": ["Our DFT code, r²SCAN single point with density of states (12 atoms, 405 k-points, 2,601-point k-mesh for the density of states, spin-polarised): 1.7 min on 16 vCPUs (AMD EPYC)."]}}